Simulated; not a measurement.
{"formula": "SrTcH9", "space_group": "P6_3/mmc", "property": "Bader charges", "method": {"name": "r²SCAN, with Bader's analysis of the density", "program": "our DFT code", "known_error": "In our tests on over 100 crystals, our DFT code's and VASP's mean charges of an element differed by 0.01 e in the median, and by about 0.3 e at most, in perchlorates, where our DFT code's match a calculation with all the electrons."}, "notes": ["A Bader charge is not an oxidation state: in a salt it's usually smaller, and in an alloy it also counts how the atoms share the space.", "Our own script averages the atoms' charges, and gives any maximum of the density on a bond between two like atoms of a non-metal or metalloid to those atoms.", "The remaining notes are on the crystal's structure and ground state.", "The gap in r²SCAN is typically 20 to 30% too narrow, by our tests."], "structure": {"cell": {"a": 5.008, "c": 9.181}, "sites": [["Sr", "2a", 0, 0, 0], ["Tc", "2c", "1/3", "2/3", 0.25], ["H", "6h", 0.1447, 0.2894, 0.25], ["H", "12k", 0.4711, 0.9422, 0.1213]], "relaxed_in": "r²SCAN", "starting_structure": "a guess, made by putting other elements into another crystal's structure, and relaxing or resizing it with learned potentials"}, "values": {"mean_charges_e": {"Sr": 1.63, "Tc": 1.01, "H": -0.29}, "mean_basin_volumes_Å3": {"Sr": 18.5, "Tc": 12.6, "H": 7.6}}, "ground_state": {"method": "r²SCAN", "program": "our DFT code", "energy_above_hull_meV_per_atom": 0, "magnetic_order": "none"}, "run_times": {"this_property": ["Our DFT code, r²SCAN single point with Bader charges (22 atoms, 256 k-points): 23 s on 4 vCPUs (Intel Xeon)."]}}